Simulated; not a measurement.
{"material": "R-3 CaSnF₆(01-12) on P2₁/c La₂Si₂O₇(001)", "family": "junctions of semiconductors and insulators", "design": {"substrate": "La2Si2O7", "film": "CaSnF6", "fit": 1}, "method": "One abrupt interface between two stoichiometric slabs in vacuum, at 0 K, with the film strained to the substrate. Indices are on the axes of each space group's standard setting. Each crystal was relaxed beforehand in r²SCAN+rVV10 in VASP. The learned potential PET-MAD ranked its faces and endings, and with D3 chose the arrangement, and but for magnetic metals and some other magnets set the film's thinning and inner displacements and each slab's far face, which DFT holds as they are. r²SCAN+rVV10 in our DFT code (PAW, 480 eV, dipole correction) relaxed up to 6 Å on each side of the interface, and the same atoms of each slab alone, for up to three pairs of endings. The values are those of the pair with the highest work of separation less the cost of its two cuts, which is the potential's less what the bare slabs gain in DFT. Band edges are those of the unstrained bulk crystals in HSE06, plus any spin–orbit shift from r²SCAN in VASP, lined up by the atoms' potentials in each slab's middle, and followed to the interface along any field there.", "check_against_measurements": {"summary": "The valence offsets were compared with published measurements on 103 pairs, whatever face was measured, and the conduction offsets on 40, many of them derived from measured gaps. They were 0.91 and 0.93 eV off (root mean square). Half of the valence offsets were within 0.38 eV, but 19 missed by over 1 eV, and the worst by 3.9 eV. Sorted afterwards, those with a face that is said to be made neutral by a partly filled plane, or with a warning of a field, did no better than predicting no change, and those with a gap of over 6 eV were about 1.2 eV off. The work and the dipole are unchecked. About a fifth of the library was added after this comparison: most of its magnets, ordered alloys and semimetals, every crystal of over 24 atoms, and those with Pr, Nd or a noble gas.", "properties": {"valence offset": {"bar": "missed, with a mean error in a change of 0.92 eV, against a bar of 0.35 and 1.76 for predicting no change", "least_change_taken_as_resolved": "0.95 eV"}, "conduction offset": {"bar": "missed, with a mean error in a change of 0.70 eV, against a bar of 0.35 and 1.42 for predicting no change", "least_change_taken_as_resolved": "0.95 eV"}}}, "known_limit": "Our DFT code often warns that a k-mesh, which is shifted off Γ, lacks the crystal's symmetry. For 107 bulk crystals with that warning, the HSE06 gaps were within 0.1 eV of VASP's. Its effect on the slabs is untested.", "warnings": ["Only those faces of La₂Si₂O₇ that have small cells were tried, so it may have one of lower energy.", "Nothing tests how far the two crystals would react in time, or whether this interface could be grown. Other faces, endings or oxygen contents can give very different values."], "caution": "Some of these results are doubtful; see the notes after them.", "substrate": {"formula": "La2Si2O7", "space_group": "P2_1/c", "lattice_lengths_A": [5.424, 8.746, 14.177], "face": "(001)", "cells_in_the_ending": 1, "outer_planes_before_relaxing": "LaO₂, SiO at 0.9 Å, LaO₂ at 2.1 Å, O₂ at 2.4 Å", "on_the_relaxed_bare_face": "each element's outermost atom lies at a depth of 0.0 Å for O, 1.0 Å for La and 1.1 Å for Si", "hse06_gap_eV": 6.95, "r2scan_rvv10_gap_without_spin_orbit_coupling_eV": 5.57, "spin_orbit_coupling_included": true, "bare_ionisation_energy_eV": 7.46, "bare_electron_affinity_eV": 0.51}, "film": {"formula": "CaSnF6", "space_group": "R-3", "lattice_lengths_A": [5.176, 5.176, 15.222], "face": "(01-12)", "cells_in_the_ending": 1, "outer_planes_before_relaxing": "F, F₂ at 1.2 Å, CaSn at 1.8 Å, F₂ at 2.4 Å (the cut goes through a plane of F₂, and leaves it partly filled, with F)", "on_the_relaxed_bare_face": "each element's outermost atom lies at a depth of 0.0 Å for F, 1.8 Å for Sn and 1.9 Å for Ca", "note": "The lattice lengths are the unstrained crystal's, and the bare levels the strained film's.", "hse06_gap_eV": 7.97, "r2scan_rvv10_gap_without_spin_orbit_coupling_eV": 6.47, "spin_orbit_coupling_included": true, "bare_ionisation_energy_eV": 11.12, "bare_electron_affinity_eV": 3.15}, "fit": "3 cells of CaSnF₆(01-12) on 2 of La₂Si₂O₇(001), with [2-1-10] along [100], in 94.9 Å² and 252 atoms; the film is strained by +4.8% and −1.0% in the plane and +0.2% along its normal", "values": {"valence_offset_eV": -3.54, "conduction_offset_eV": -2.52, "work_of_separation_J_per_m2": 1.14, "shortest_distance_across_A": 1.98, "interface_dipole_eV": 0.11, "alignment": "staggered (type II), with the lower conduction edge in CaSnF₆ and the higher valence edge in La₂Si₂O₇"}, "standard_errors": {}, "definitions": {"valence_offset_eV": "The film's valence edge less the substrate's.", "conduction_offset_eV": "The film's conduction edge less the substrate's.", "work_of_separation_J_per_m2": "The energy to part the interface into two relaxed slabs, with the film still strained.", "shortest_distance_across_A": "The shortest distance between an atom of the substrate and one of the film.", "interface_dipole_eV": "How far joining raises the film's levels against the substrate's, from where a common vacuum level puts them."}, "search": ["the learned potential PET-MAD, with D3's dispersion, relaxed 64 placings of 2 pairs of endings, and has a work of separation of 1.28 J/m² for this one", "La₂Si₂O₇ ends, before relaxing and in one cell of its face, in LaO₂, SiO at 0.9 Å, LaO₂ at 2.1 Å, O₂ at 2.4 Å", "CaSnF₆ ends, before relaxing and in one cell of its face, in F, F₂ at 1.2 Å, CaSn at 1.8 Å, F₂ at 2.4 Å (the cut goes through a plane of F₂, and leaves it partly filled, with F)"], "other_endings": ["in the same DFT with La₂Si₂O₇ ending in LaO, O at 0.4 Å, SiO at 1.2 Å, LaO₂ at 2.4 Å, which ranks 0.37 J/m² behind: valence offset −4.58 eV, conduction offset −3.55 eV, dipole +0.08 eV and work of separation 0.87 J/m², with a bare ionisation energy of 6.46 eV for La₂Si₂O₇ and Sn–O nearest across (its joined cell's furthest atom, of F, moved 3.45 Å; less sure, for a rearranged joined cell, a rearranged bare slab and the start of a reaction or of mixing)"], "bonding": "shortest distance across 1.98 Å (Sn–O, the film's atom first); contacts within 1.17 times their covalent radii and 0.7 Å of both atoms' shortest: Sn–O 1.1 per nm² at 1.98 Å, Ca–O 2.1 per nm² at 2.17–2.45 Å, F–La 7.4 per nm² at 2.44–2.94 Å", "structure": {"cell_A": [[5.424, 0.0, 0.0], [0.0, 17.492, 0.0], [0.0, 0.0, 53.76]], "symbols": "O O La Si O O La O O O Si Si O O O La O O Si La O O O O La Si O O La O O O Si Si O O O La O O Si La O O O O La Si O O La O O O Si Si O O O La O O Si La O O O O La Si O O La O O O Si Si O O O La O O Si La O O O O La Si O O La O O O Si Si O O O La O O Si La O O O O La Si O O La O O O Si Si O O O La O O Si La O O F F F Ca Sn F F F F F F Ca Sn F F F F F F Ca Sn F F F F F F Ca Sn F F F F F F Ca Sn F F F F F F Ca Sn F F F F F F Ca Sn F F F F F F Ca Sn F F F F F F Ca Sn F F F F F F Ca Sn F F F F F F Ca Sn F F F F F F Ca Sn F F F F F F Ca Sn F F F F F F Ca Sn F F F F F F Ca Sn F F F", "substrate_atoms": 132, "positions_from_the_learned_potential_A": [[0.54, 3.92, 7.92], [3.5, 3.25, 7.3], [1.68, 2.15, 7.84], [4.41, 4.22, 8.24], [4.05, 5.78, 8.28], [1.25, 6.98, 9.45], [4.32, 7.54, 9.54], [0.1, 1.23, 9.51], [4.15, 3.62, 9.79], [2.94, 1.24, 9.75], [4.28, 2.06, 10.21], [1.47, 6.64, 10.99], [2.85, 7.35, 11.5], [1.41, 5.08, 11.46], [0.22, 7.45, 11.72], [1.46, 0.93, 11.76], [4.53, 1.91, 11.8], [1.96, 2.87, 12.89], [1.58, 4.43, 12.95], [4.2, 7.08, 13.64], [2.81, 5.11, 13.77], [0.22, 4.67, 13.83], [2.73, 0.29, 13.93], [0.14, 0.74, 14.0], [4.17, 2.7, 14.12], [1.37, 0.06, 14.81], [0.98, 7.25, 14.87], [3.78, 6.43, 15.94], [1.49, 5.32, 15.99], [2.77, 3.1, 16.13], [1.54, 0.69, 16.3], [0.18, 3.02, 16.39], [1.55, 2.23, 16.81], [4.07, 6.52, 17.52], [0.01, 5.73, 17.95], [4.07, 8.06, 18.03], [2.84, 5.65, 18.2], [4.12, 3.43, 18.34], [1.83, 2.32, 18.39], [4.63, 1.5, 19.46], [4.24, 8.68, 19.52], [1.44, 6.04, 20.21], [0.05, 8.01, 20.34], [2.88, 8.45, 20.4], [5.39, 4.08, 20.5], [2.8, 3.64, 20.56], [1.41, 1.67, 20.69], [4.05, 4.25, 21.44], [3.72, 5.83, 21.56], [1.25, 7.01, 22.43], [4.09, 7.9, 22.52], [0.01, 1.2, 22.61], [4.21, 3.53, 22.9], [2.79, 1.24, 22.84], [4.16, 1.95, 23.37], [1.36, 7.02, 24.02], [2.53, 8.05, 24.55], [1.92, 5.62, 24.61], [5.38, 7.62, 24.58], [1.39, 1.03, 25.01], [4.34, 1.46, 24.9], [1.68, 3.14, 25.19], [1.3, 4.56, 25.77], [3.81, 6.55, 26.2], [2.14, 5.09, 27.06], [5.16, 4.9, 25.91], [0.54, 12.67, 7.92], [3.5, 12.0, 7.3], [1.68, 10.9, 7.84], [4.41, 12.96, 8.24], [4.05, 14.52, 8.28], [1.25, 15.73, 9.45], [4.32, 16.29, 9.54], [0.1, 9.98, 9.51], [4.15, 12.36, 9.79], [2.94, 9.98, 9.75], [4.28, 10.81, 10.21], [1.47, 15.38, 10.99], [2.85, 16.1, 11.5], [1.41, 13.82, 11.46], [0.22, 16.19, 11.72], [1.46, 9.67, 11.76], [4.53, 10.66, 11.8], [1.96, 11.62, 12.89], [1.58, 13.18, 12.95], [4.2, 15.82, 13.64], [2.81, 13.85, 13.77], [0.22, 13.41, 13.83], [2.73, 9.04, 13.93], [0.14, 9.48, 14.0], [4.17, 11.45, 14.12], [1.37, 8.81, 14.81], [0.98, 15.99, 14.87], [3.78, 15.17, 15.94], [1.49, 14.06, 15.99], [2.77, 11.84, 16.13], [1.54, 9.43, 16.3], [0.18, 11.76, 16.39], [1.55, 10.97, 16.81], [4.07, 15.27, 17.52], [0.01, 14.47, 17.95], [4.07, 16.81, 18.03], [2.84, 14.39, 18.2], [4.12, 12.17, 18.34], [1.83, 11.06, 18.39], [4.63, 10.25, 19.46], [4.24, 17.43, 19.52], [1.44, 14.79, 20.21], [0.05, 16.76, 20.34], [2.88, 17.2, 20.4], [5.39, 12.82, 20.5], [2.8, 12.38, 20.56], [1.41, 10.42, 20.69], [4.03, 13.09, 21.36], [3.65, 14.65, 21.31], [0.96, 15.06, 22.51], [4.22, 16.5, 22.56], [5.3, 10.13, 22.61], [4.17, 12.55, 22.88], [2.67, 10.34, 22.89], [4.09, 10.99, 23.35], [1.32, 15.1, 24.08], [2.75, 15.82, 24.38], [1.15, 13.63, 24.83], [0.2, 16.15, 24.68], [1.21, 10.13, 24.92], [4.36, 10.75, 24.91], [1.57, 11.65, 26.68], [1.6, 13.25, 26.38], [4.1, 15.76, 26.42], [3.07, 13.85, 26.57], [0.5, 14.1, 27.31], [4.4, 5.24, 46.46], [0.82, 1.27, 45.25], [1.42, 4.37, 45.23], [2.53, 2.56, 44.62], [5.25, 17.1, 44.75], [3.72, 0.74, 44.15], [4.34, 3.77, 44.15], [0.54, 17.32, 42.91], [1.77, 2.81, 42.58], [3.45, 4.73, 41.34], [4.14, 2.01, 41.34], [5.27, 0.14, 40.78], [2.56, 3.06, 40.78], [0.96, 4.09, 40.21], [1.66, 1.39, 40.21], [3.34, 3.34, 38.99], [4.48, 0.52, 38.7], [0.73, 2.47, 37.48], [1.44, 17.27, 37.48], [2.56, 3.72, 36.91], [5.27, 0.8, 36.91], [3.67, 1.84, 36.34], [4.38, 4.97, 36.34], [0.63, 1.08, 35.12], [1.77, 4.1, 34.84], [3.44, 0.22, 33.61], [4.16, 3.35, 33.61], [5.27, 1.47, 33.04], [2.56, 4.38, 33.04], [1.02, 17.12, 32.39], [1.62, 2.76, 32.41], [3.36, 4.62, 31.24], [4.34, 1.68, 30.9], [0.4, 3.78, 29.54], [1.33, 1.19, 29.85], [2.38, 4.8, 29.23], [5.11, 1.99, 29.1], [3.43, 2.85, 28.58], [4.41, 0.18, 28.54], [0.56, 1.95, 27.37], [4.4, 16.9, 46.46], [0.82, 12.93, 45.25], [1.42, 16.03, 45.23], [2.53, 14.22, 44.62], [5.25, 11.27, 44.75], [3.72, 12.4, 44.15], [4.34, 15.43, 44.15], [0.54, 11.49, 42.91], [1.77, 14.47, 42.58], [3.45, 16.39, 41.34], [4.14, 13.68, 41.34], [5.27, 11.8, 40.78], [2.56, 14.72, 40.78], [0.96, 15.75, 40.21], [1.66, 13.05, 40.21], [3.34, 15.0, 38.99], [4.48, 12.18, 38.7], [0.73, 14.14, 37.48], [1.44, 11.44, 37.48], [2.56, 15.38, 36.91], [5.27, 12.46, 36.91], [3.67, 13.5, 36.34], [4.38, 16.63, 36.34], [0.63, 12.74, 35.12], [1.77, 15.76, 34.84], [3.44, 11.88, 33.61], [4.16, 15.02, 33.61], [5.27, 13.13, 33.04], [2.56, 16.04, 33.04], [0.96, 11.24, 32.49], [1.65, 14.4, 32.43], [3.41, 16.33, 31.28], [4.55, 13.49, 30.95], [0.79, 15.44, 29.76], [1.54, 12.76, 29.68], [2.43, 16.84, 29.39], [5.33, 13.76, 29.17], [3.77, 15.03, 28.83], [4.43, 12.07, 28.68], [2.12, 17.02, 27.07], [4.4, 11.07, 46.46], [0.82, 7.1, 45.25], [1.42, 10.2, 45.23], [2.53, 8.39, 44.62], [5.25, 5.44, 44.75], [3.72, 6.57, 44.15], [4.34, 9.6, 44.15], [0.54, 5.66, 42.91], [1.77, 8.64, 42.58], [3.45, 10.56, 41.34], [4.14, 7.84, 41.34], [5.27, 5.97, 40.78], [2.56, 8.89, 40.78], [0.96, 9.92, 40.21], [1.66, 7.22, 40.21], [3.34, 9.17, 38.99], [4.48, 6.35, 38.7], [0.73, 8.3, 37.48], [1.44, 5.61, 37.48], [2.56, 9.55, 36.91], [5.27, 6.63, 36.91], [3.67, 7.67, 36.34], [4.38, 10.8, 36.34], [0.63, 6.91, 35.12], [1.77, 9.93, 34.84], [3.44, 6.05, 33.61], [4.16, 9.19, 33.61], [5.27, 7.3, 33.04], [2.56, 10.21, 33.04], [1.01, 5.45, 32.39], [1.65, 8.54, 32.44], [3.19, 10.47, 31.16], [4.47, 7.81, 30.97], [0.74, 9.67, 29.49], [1.35, 6.86, 29.61], [2.55, 10.95, 28.97], [5.23, 7.99, 29.19], [3.6, 8.93, 28.47], [4.19, 6.33, 28.68], [0.35, 8.03, 27.28]], "relaxed_positions_A": [[0.54, 3.92, 7.92], [3.5, 3.25, 7.3], [1.68, 2.15, 7.84], [4.41, 4.22, 8.24], [4.05, 5.78, 8.28], [1.25, 6.98, 9.45], [4.32, 7.54, 9.54], [0.1, 1.23, 9.51], [4.15, 3.62, 9.79], [2.94, 1.24, 9.75], [4.28, 2.06, 10.21], [1.47, 6.64, 10.99], [2.85, 7.35, 11.5], [1.41, 5.08, 11.46], [0.22, 7.45, 11.72], [1.46, 0.93, 11.76], [4.53, 1.91, 11.8], [1.96, 2.87, 12.89], [1.58, 4.43, 12.95], [4.2, 7.08, 13.64], [2.81, 5.11, 13.77], [0.22, 4.67, 13.83], [2.73, 0.29, 13.93], [0.14, 0.74, 14.0], [4.17, 2.7, 14.12], [1.37, 0.06, 14.81], [0.98, 7.25, 14.87], [3.78, 6.43, 15.94], [1.49, 5.32, 15.99], [2.77, 3.1, 16.13], [1.54, 0.69, 16.3], [0.18, 3.02, 16.39], [1.55, 2.23, 16.81], [4.07, 6.52, 17.52], [0.01, 5.73, 17.95], [4.07, 8.06, 18.03], [2.84, 5.65, 18.2], [4.12, 3.43, 18.34], [1.83, 2.32, 18.39], [4.63, 1.5, 19.46], [4.24, 8.68, 19.52], [1.44, 6.04, 20.21], [0.05, 8.01, 20.34], [2.88, 8.45, 20.4], [5.39, 4.08, 20.5], [2.8, 3.64, 20.56], [1.41, 1.67, 20.69], [4.05, 4.23, 21.44], [3.74, 5.81, 21.61], [1.29, 7.08, 22.45], [4.06, 7.92, 22.5], [0.04, 1.19, 22.68], [4.21, 3.5, 22.9], [2.81, 1.21, 22.86], [4.18, 1.94, 23.41], [1.35, 7.05, 24.05], [2.5, 8.07, 24.63], [1.88, 5.64, 24.63], [5.35, 7.61, 24.6], [1.41, 1.02, 24.97], [4.33, 1.46, 24.95], [1.65, 3.14, 25.19], [1.28, 4.57, 25.78], [3.79, 6.56, 26.19], [2.14, 5.08, 27.07], [5.15, 4.89, 25.98], [0.54, 12.67, 7.92], [3.5, 12.0, 7.3], [1.68, 10.9, 7.84], [4.41, 12.96, 8.24], [4.05, 14.52, 8.28], [1.25, 15.73, 9.45], [4.32, 16.29, 9.54], [0.1, 9.98, 9.51], [4.15, 12.36, 9.79], [2.94, 9.98, 9.75], [4.28, 10.81, 10.21], [1.47, 15.38, 10.99], [2.85, 16.1, 11.5], [1.41, 13.82, 11.46], [0.22, 16.19, 11.72], [1.46, 9.67, 11.76], [4.53, 10.66, 11.8], [1.96, 11.62, 12.89], [1.58, 13.18, 12.95], [4.2, 15.82, 13.64], [2.81, 13.85, 13.77], [0.22, 13.41, 13.83], [2.73, 9.04, 13.93], [0.14, 9.48, 14.0], [4.17, 11.45, 14.12], [1.37, 8.81, 14.81], [0.98, 15.99, 14.87], [3.78, 15.17, 15.94], [1.49, 14.06, 15.99], [2.77, 11.84, 16.13], [1.54, 9.43, 16.3], [0.18, 11.76, 16.39], [1.55, 10.97, 16.81], [4.07, 15.27, 17.52], [0.01, 14.47, 17.95], [4.07, 16.81, 18.03], [2.84, 14.39, 18.2], [4.12, 12.17, 18.34], [1.83, 11.06, 18.39], [4.63, 10.25, 19.46], [4.24, 17.43, 19.52], [1.44, 14.79, 20.21], [0.05, 16.76, 20.34], [2.88, 17.2, 20.4], [5.39, 12.82, 20.5], [2.8, 12.38, 20.56], [1.41, 10.42, 20.69], [4.03, 13.09, 21.36], [3.65, 14.65, 21.33], [0.95, 15.05, 22.55], [4.23, 16.5, 22.54], [5.3, 10.14, 22.66], [4.16, 12.56, 22.9], [2.67, 10.33, 22.91], [4.08, 11.0, 23.37], [1.32, 15.08, 24.1], [2.76, 15.8, 24.41], [1.17, 13.62, 24.87], [0.22, 16.15, 24.73], [1.19, 10.17, 24.89], [4.34, 10.79, 24.94], [1.55, 11.66, 26.74], [1.6, 13.25, 26.43], [4.09, 15.75, 26.4], [3.06, 13.84, 26.68], [0.49, 14.11, 27.34], [4.38, 5.3, 46.47], [0.8, 1.32, 45.26], [1.4, 4.43, 45.24], [2.51, 2.61, 44.63], [5.23, 17.16, 44.76], [3.69, 0.8, 44.16], [4.32, 3.82, 44.16], [0.52, 17.38, 42.92], [1.75, 2.86, 42.58], [3.43, 4.78, 41.35], [4.11, 2.07, 41.35], [5.25, 0.2, 40.79], [2.54, 3.11, 40.79], [0.94, 4.15, 40.22], [1.64, 1.44, 40.21], [3.32, 3.39, 38.99], [4.46, 0.57, 38.71], [0.71, 2.53, 37.49], [1.42, 17.32, 37.48], [2.54, 3.78, 36.92], [5.25, 0.86, 36.92], [3.65, 1.89, 36.35], [4.36, 5.02, 36.34], [0.61, 1.14, 35.12], [1.75, 4.15, 34.84], [3.42, 0.28, 33.62], [4.14, 3.41, 33.61], [5.25, 1.52, 33.05], [2.54, 4.44, 33.05], [0.96, 17.15, 32.48], [1.62, 2.79, 32.47], [3.31, 4.68, 31.26], [4.36, 1.73, 30.94], [0.43, 3.77, 29.61], [1.3, 1.16, 29.94], [2.37, 4.82, 29.21], [5.12, 2.0, 29.13], [3.44, 2.87, 28.65], [4.4, 0.2, 28.59], [0.61, 1.96, 27.43], [4.38, 16.96, 46.47], [0.8, 12.98, 45.26], [1.4, 16.09, 45.24], [2.51, 14.27, 44.63], [5.23, 11.33, 44.76], [3.69, 12.46, 44.16], [4.32, 15.48, 44.16], [0.52, 11.55, 42.92], [1.75, 14.53, 42.58], [3.43, 16.44, 41.35], [4.11, 13.73, 41.35], [5.25, 11.86, 40.79], [2.54, 14.77, 40.79], [0.94, 15.81, 40.22], [1.64, 13.1, 40.21], [3.32, 15.05, 38.99], [4.46, 12.24, 38.71], [0.71, 14.19, 37.49], [1.42, 11.49, 37.48], [2.54, 15.44, 36.92], [5.25, 12.52, 36.92], [3.65, 13.55, 36.35], [4.36, 16.68, 36.34], [0.61, 12.8, 35.12], [1.75, 15.81, 34.84], [3.42, 11.94, 33.62], [4.14, 15.07, 33.61], [5.25, 13.18, 33.05], [2.54, 16.1, 33.05], [0.91, 11.28, 32.56], [1.65, 14.43, 32.5], [3.34, 16.39, 31.29], [4.53, 13.54, 30.98], [0.81, 15.42, 29.84], [1.49, 12.75, 29.74], [2.4, 16.84, 29.34], [5.31, 13.78, 29.2], [3.8, 15.08, 28.88], [4.42, 12.07, 28.76], [2.13, 17.02, 27.08], [4.38, 11.13, 46.47], [0.8, 7.15, 45.26], [1.4, 10.26, 45.24], [2.51, 8.44, 44.63], [5.23, 5.5, 44.76], [3.69, 6.63, 44.16], [4.32, 9.65, 44.16], [0.52, 5.72, 42.92], [1.75, 8.69, 42.58], [3.43, 10.61, 41.35], [4.11, 7.9, 41.35], [5.25, 6.03, 40.79], [2.54, 8.94, 40.79], [0.94, 9.98, 40.22], [1.64, 7.27, 40.21], [3.32, 9.22, 38.99], [4.46, 6.41, 38.71], [0.71, 8.36, 37.49], [1.42, 5.66, 37.48], [2.54, 9.61, 36.92], [5.25, 6.69, 36.92], [3.65, 7.72, 36.35], [4.36, 10.85, 36.34], [0.61, 6.97, 35.12], [1.75, 9.98, 34.84], [3.42, 6.11, 33.62], [4.14, 9.24, 33.61], [5.25, 7.35, 33.05], [2.54, 10.27, 33.05], [0.96, 5.49, 32.47], [1.64, 8.58, 32.51], [3.15, 10.52, 31.18], [4.48, 7.86, 31.0], [0.77, 9.65, 29.52], [1.29, 6.83, 29.68], [2.51, 10.99, 28.89], [5.21, 8.0, 29.2], [3.62, 8.99, 28.5], [4.13, 6.37, 28.72], [0.36, 8.0, 27.31]], "largest_force_eV_per_A": 0.066}, "notes_on_the_results": {"warnings": ["CaSnF₆'s bare levels, and so the dipole, are those of its partly filled plane, and may be far from a real surface's. So may the line-up, where the crystals hardly bond.", "The joined cell has rearranged, moving an atom of F in CaSnF₆ by 3.3 Å, and another search could end elsewhere.", "The crystals have begun to react or mix, and the values include that. These atoms have lost at least half of their shortest bonds to their own crystal, and are bonded to the other: 1 F of CaSnF₆ (from Sn to La).", "Alone, the slab of CaSnF₆ has rearranged, moving an atom of F by 1.7 Å. Its bare levels are that slab's, and the work is measured against it."]}, "run_times": ["structure search with the learned potential PET-MAD and D3 (252 atoms): 1,105 s on 16 vCPUs (AMD EPYC).", "r²SCAN+rVV10 potentials and edges of a bulk crystal in our DFT code, 2 runs (8 to 44 atoms): 6 to 11 s each on 16 vCPUs (AMD EPYC).", "HSE06 band edges of a bulk crystal in our DFT code (44 atoms): 19 s on 60 vCPUs (AMD EPYC).", "HSE06 band edges of a bulk crystal in our DFT code (8 atoms): 7 s on 16 vCPUs (AMD EPYC).", "r²SCAN+rVV10 relaxation of a slab in our DFT code, 5 runs (120 to 252 atoms): 166 to 2,583 s each on 16 vCPUs (Intel Xeon).", "r²SCAN+rVV10 single point of a slab in our DFT code, 5 runs (120 to 252 atoms): 137 to 699 s each on 16 vCPUs (Intel Xeon)."]}